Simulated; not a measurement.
{"material": "F-43m InAs(100) on Pm-3m PbTiO₃(100)", "family": "junctions of semiconductors and insulators", "design": {"substrate": "PbTiO3 Pm-3m", "film": "InAs", "fit": 1}, "method": "One abrupt interface between two stoichiometric slabs in vacuum, at 0 K, with the film strained to the substrate. Indices are on the axes of each space group's standard setting. Each crystal was relaxed beforehand in r²SCAN+rVV10 in VASP. The learned potential PET-MAD ranked its faces and endings, and with D3 chose the arrangement, and but for magnetic metals and some other magnets set the film's thinning and inner displacements and each slab's far face, which DFT holds as they are. r²SCAN+rVV10 in our DFT code (PAW, 480 eV, dipole correction) relaxed up to 6 Å on each side of the interface, and the same atoms of each slab alone, for up to three pairs of endings. The values are those of the pair with the highest work of separation less the cost of its two cuts, which is the potential's less what the bare slabs gain in DFT. Band edges are those of the unstrained bulk crystals in HSE06, plus any spin–orbit shift from r²SCAN in VASP, lined up by the atoms' potentials in each slab's middle, and followed to the interface along any field there.", "check_against_measurements": {"summary": "The valence offsets were compared with published measurements on 103 pairs, whatever face was measured, and the conduction offsets on 40, many of them derived from measured gaps. They were 0.91 and 0.93 eV off (root mean square). Half of the valence offsets were within 0.38 eV, but 19 missed by over 1 eV, and the worst by 3.9 eV. Sorted afterwards, those with a face that is said to be made neutral by a partly filled plane, or with a warning of a field, did no better than predicting no change, and those with a gap of over 6 eV were about 1.2 eV off. The work and the dipole are unchecked. About a fifth of the library was added after this comparison: most of its magnets, ordered alloys and semimetals, every crystal of over 24 atoms, and those with Pr, Nd or a noble gas.", "properties": {"valence offset": {"bar": "missed, with a mean error in a change of 0.92 eV, against a bar of 0.35 and 1.76 for predicting no change", "least_change_taken_as_resolved": "0.95 eV"}, "conduction offset": {"bar": "missed, with a mean error in a change of 0.70 eV, against a bar of 0.35 and 1.42 for predicting no change", "least_change_taken_as_resolved": "0.95 eV"}}}, "known_limit": "Our DFT code often warns that a k-mesh, which is shifted off Γ, lacks the crystal's symmetry. For 107 bulk crystals with that warning, the HSE06 gaps were within 0.1 eV of VASP's. Its effect on the slabs is untested.", "warnings": ["Nothing tests how far the two crystals would react in time, or whether this interface could be grown. Other faces, endings or oxygen contents can give very different values."], "caution": "Some of these results are doubtful; see the notes after them.", "substrate": {"formula": "PbTiO3", "space_group": "Pm-3m", "lattice_lengths_A": [3.93, 3.93, 3.93], "face": "(100)", "cells_in_the_ending": 1, "outer_planes_before_relaxing": "TiO₂, PbO at 2.0 Å", "on_the_relaxed_bare_face": "each element's outermost atom lies at a depth of 0.0 Å for O, 0.2 Å for Ti and 1.8 Å for Pb", "hse06_gap_eV": 2.71, "r2scan_rvv10_gap_without_spin_orbit_coupling_eV": 1.91, "spin_orbit_coupling_included": true, "bare_ionisation_energy_eV": 6.41, "bare_electron_affinity_eV": 3.71}, "film": {"formula": "InAs", "space_group": "F-43m", "lattice_lengths_A": [6.088, 6.088, 6.088], "face": "(100)", "cells_in_the_ending": 2, "outer_planes_before_relaxing": "In, As₂ at 1.5 Å", "on_the_relaxed_bare_face": "each element's outermost atom lies at a depth of 0.0 Å for In and 0.1 Å for As", "note": "The lattice lengths are the unstrained crystal's, and the bare levels the strained film's.", "hse06_gap_eV": 0.29, "r2scan_rvv10_gap_without_spin_orbit_coupling_eV": 0.12, "spin_orbit_coupling_included": true, "bare_ionisation_energy_eV": 4.89, "bare_electron_affinity_eV": 4.6}, "fit": "4 cells of InAs(100) on 5 of PbTiO₃(100), with [01-1] along [012], in 77.2 Å² and 189 atoms; the film is strained by +2.1% and +2.1% in the plane and −2.5% along its normal", "values": {"valence_offset_eV": 2.24, "conduction_offset_eV": -0.17, "work_of_separation_J_per_m2": 0.69, "shortest_distance_across_A": 2.27, "interface_dipole_eV": 0.72, "alignment": "straddling (type I), with the lower conduction edge in InAs and the higher valence edge in InAs"}, "standard_errors": {}, "definitions": {"valence_offset_eV": "The film's valence edge less the substrate's.", "conduction_offset_eV": "The film's conduction edge less the substrate's.", "work_of_separation_J_per_m2": "The energy to part the interface into two relaxed slabs, with the film still strained.", "shortest_distance_across_A": "The shortest distance between an atom of the substrate and one of the film.", "interface_dipole_eV": "How far joining raises the film's levels against the substrate's, from where a common vacuum level puts them."}, "search": ["the learned potential PET-MAD, with D3's dispersion, relaxed 32 placings of 4 pairs of endings, and has a work of separation of 0.69 J/m² for this one", "PbTiO₃ ends, before relaxing and in one cell of its face, in TiO₂, PbO at 2.0 Å", "InAs(100) is made neutral by a partly filled outer plane, and ends, before relaxing and in 2 cells of its face, in In, As₂ at 1.5 Å"], "other_endings": ["in the same DFT with PbTiO₃ ending in PbO, TiO₂ at 2.0 Å, which ranks 0.14 J/m² behind: valence offset +1.78 eV, conduction offset −0.64 eV, dipole +1.42 eV and work of separation 0.55 J/m², with a bare ionisation energy of 5.25 eV for PbTiO₃ and In–O nearest across (its joined cell's furthest atom, of In, moved 0.95 Å; less sure, for a rearranged bare slab)", "in the same DFT with InAs ending in As, In₂ at 1.5 Å, which ranks 0.29 J/m² behind: valence offset +2.00 eV, conduction offset −0.41 eV, dipole +0.60 eV and work of separation 0.54 J/m², with a bare ionisation energy of 5.01 eV for InAs and As–O nearest across (its joined cell's furthest atom, of As, moved 1.26 Å; less sure, for a field in a slab, a rearranged joined cell, a rearranged bare slab and the start of a reaction or of mixing)"], "bonding": "shortest distance across 2.27 Å (In–O, the film's atom first); contacts within 1.17 times their covalent radii and 0.7 Å of both atoms' shortest: In–O 5.2 per nm² at 2.27–2.36 Å, As–Ti 3.9 per nm² at 2.73–3.18 Å, In–Ti 2.6 per nm² at 2.91–2.96 Å", "structure": {"cell_A": [[3.93, 7.859, 0.0], [-7.859, 3.93, 0.0], [0.0, 0.0, 56.0]], "symbols": "Pb O Ti O O Pb O Ti O O Pb O Ti O O Pb O Ti O O Pb O Ti O O Pb O Ti O O Pb O Ti O O Pb O Ti O O Pb O Ti O O Pb O Ti O O Pb O Ti O O Pb O Ti O O Pb O Ti O O Pb O Ti O O Pb O Ti O O Pb O Ti O O Pb O Ti O O Pb O Ti O O Pb O Ti O O Pb O Ti O O Pb O Ti O O Pb O Ti O O Pb O Ti O O Pb O Ti O O Pb O Ti O O In As As In In As As In In As As In In As As In In As As In In As As In In As As In In As As In In As As In In As As In In As As In In As As In In As As In In As As In In As As In In As As In", "substrate_atoms": 125, "positions_from_the_learned_potential_A": [[-3.49, 3.98, 7.35], [-2.1, 5.89, 7.34], [-1.84, 5.92, 9.21], [-3.97, 5.86, 9.26], [-2.09, 3.92, 9.22], [-3.72, 3.96, 11.26], [-2.05, 5.88, 11.23], [-1.96, 5.89, 13.19], [-3.93, 5.89, 13.19], [-1.96, 3.93, 13.19], [-3.93, 3.93, 15.16], [-1.96, 5.89, 15.16], [-1.96, 5.89, 17.12], [-3.93, 5.89, 17.12], [-1.96, 3.93, 17.12], [-3.93, 3.93, 19.09], [-1.96, 5.89, 19.09], [-2.05, 5.83, 20.99], [-3.92, 5.93, 20.96], [-1.94, 3.96, 21.0], [-3.91, 3.77, 23.0], [-2.09, 5.85, 22.97], [-2.11, 5.89, 24.79], [-3.95, 6.07, 25.03], [-2.1, 4.07, 25.18], [-3.49, 7.91, 7.35], [-2.1, 9.82, 7.34], [-1.84, 9.85, 9.21], [-3.97, 9.79, 9.26], [-2.09, 7.85, 9.22], [-3.72, 7.89, 11.26], [-2.05, 9.81, 11.23], [-1.96, 9.82, 13.19], [-3.93, 9.82, 13.19], [-1.96, 7.86, 13.19], [-3.93, 7.86, 15.16], [-1.96, 9.82, 15.16], [-1.96, 9.82, 17.12], [-3.93, 9.82, 17.12], [-1.96, 7.86, 17.12], [-3.93, 7.86, 19.09], [-1.96, 9.82, 19.09], [-2.02, 9.78, 21.0], [-3.89, 9.86, 21.03], [-1.89, 7.89, 21.05], [-4.13, 7.88, 23.22], [-1.83, 9.85, 23.02], [-1.85, 9.67, 24.87], [-3.7, 9.87, 25.15], [-1.84, 7.86, 24.8], [-7.42, 3.98, 7.35], [-6.03, 5.89, 7.34], [-5.77, 5.92, 9.21], [-0.04, 1.93, 9.26], [-6.02, 3.92, 9.22], [-7.65, 3.96, 11.26], [-5.98, 5.88, 11.23], [-5.89, 5.89, 13.19], [0.0, 1.96, 13.19], [-5.89, 3.93, 13.19], [0.0, 0.0, 15.16], [-5.89, 5.89, 15.16], [-5.89, 5.89, 17.12], [0.0, 1.96, 17.12], [-5.89, 3.93, 17.12], [0.0, 0.0, 19.09], [-5.89, 5.89, 19.09], [-5.9, 5.84, 21.03], [0.02, 2.03, 21.1], [-5.86, 3.97, 21.07], [-3.96, 11.58, 23.26], [-5.8, 6.1, 23.03], [-5.88, 5.75, 24.92], [0.06, 2.01, 24.8], [-5.82, 3.99, 24.77], [0.44, 3.98, 7.35], [1.83, 5.89, 7.34], [2.09, 5.92, 9.21], [-0.04, 5.86, 9.26], [1.84, 3.92, 9.22], [0.21, 3.96, 11.26], [1.88, 5.88, 11.23], [1.96, 5.89, 13.19], [-0.0, 5.89, 13.19], [1.96, 3.93, 13.19], [0.0, 3.93, 15.16], [1.96, 5.89, 15.16], [1.96, 5.89, 17.12], [-0.0, 5.89, 17.12], [1.96, 3.93, 17.12], [0.0, 3.93, 19.09], [1.96, 5.89, 19.09], [1.93, 5.83, 21.04], [0.03, 5.96, 21.09], [-5.87, 7.9, 21.01], [-0.05, 3.71, 23.0], [2.06, 5.9, 23.05], [1.62, 5.92, 24.95], [-0.11, 5.88, 24.75], [-5.77, 8.02, 25.2], [0.44, 7.91, 7.35], [-2.1, 1.96, 7.34], [-1.84, 1.99, 9.21], [-0.04, 9.79, 9.26], [1.84, 7.85, 9.22], [0.21, 7.89, 11.26], [-2.05, 1.95, 11.23], [-1.96, 1.96, 13.19], [-0.0, 9.82, 13.19], [1.96, 7.86, 13.19], [0.0, 7.86, 15.16], [-1.96, 1.96, 15.16], [-1.96, 1.96, 17.12], [-0.0, 9.82, 17.12], [1.96, 7.86, 17.12], [0.0, 7.86, 19.09], [-1.96, 1.96, 19.09], [-1.98, 1.9, 21.01], [-3.89, 2.02, 21.03], [1.99, 7.9, 21.06], [-0.09, 7.75, 22.84], [-2.02, 2.11, 23.08], [-1.87, 1.83, 24.98], [-3.88, 2.06, 25.29], [2.01, 7.88, 24.95], [-6.89, 5.2, 48.66], [-5.78, 7.43, 48.57], [-4.08, 10.82, 48.57], [-1.98, 10.1, 47.0], [1.95, 8.14, 47.0], [0.96, 6.17, 45.5], [-2.96, 8.13, 45.5], [-6.89, 5.19, 44.03], [-4.92, 9.12, 44.03], [-5.91, 7.16, 42.55], [-3.94, 11.09, 42.55], [-0.01, 4.21, 41.06], [1.95, 8.14, 41.06], [0.97, 6.17, 39.58], [-2.96, 8.14, 39.58], [-6.89, 5.19, 38.09], [-4.92, 9.12, 38.09], [-5.91, 7.16, 36.61], [-3.94, 11.09, 36.61], [-0.01, 4.21, 35.13], [-3.94, 6.17, 35.13], [0.97, 6.17, 33.64], [-2.96, 8.14, 33.64], [-6.89, 5.19, 32.16], [-4.92, 9.12, 32.16], [-5.96, 7.19, 30.7], [-3.98, 11.1, 30.71], [-2.01, 10.18, 29.2], [1.91, 8.11, 29.2], [1.21, 6.09, 27.63], [-2.3, 7.81, 27.91], [-4.47, 8.7, 26.97], [-1.0, 7.16, 48.66], [0.12, 9.39, 48.57], [-2.11, 4.93, 48.57], [-0.02, 4.21, 47.0], [-3.95, 6.17, 47.0], [-4.93, 4.21, 45.5], [-0.99, 2.24, 45.5], [-0.99, 7.16, 44.03], [-2.96, 3.23, 44.03], [-0.01, 9.12, 42.55], [-1.98, 5.19, 42.55], [-1.98, 10.1, 41.06], [-3.94, 6.17, 41.06], [-4.92, 4.21, 39.58], [-0.99, 2.25, 39.58], [-0.99, 7.16, 38.09], [-2.96, 3.23, 38.09], [-0.01, 9.12, 36.61], [-1.98, 5.19, 36.61], [-1.98, 10.1, 35.13], [1.95, 8.14, 35.13], [-4.92, 4.21, 33.64], [-0.99, 2.25, 33.64], [-0.99, 7.16, 32.16], [-2.96, 3.23, 32.16], [-0.03, 9.14, 30.69], [-1.88, 5.13, 30.69], [0.0, 4.16, 29.03], [-3.9, 6.21, 29.37], [-5.43, 4.68, 27.8], [-1.19, 2.19, 27.64], [-3.35, 3.48, 26.97]], "relaxed_positions_A": [[-3.49, 3.98, 7.35], [-2.1, 5.89, 7.34], [-1.84, 5.92, 9.21], [-3.97, 5.86, 9.26], [-2.09, 3.92, 9.22], [-3.72, 3.96, 11.26], [-2.05, 5.88, 11.23], [-1.96, 5.89, 13.19], [-3.93, 5.89, 13.19], [-1.96, 3.93, 13.19], [-3.93, 3.93, 15.16], [-1.96, 5.89, 15.16], [-1.96, 5.89, 17.12], [-3.93, 5.89, 17.12], [-1.96, 3.93, 17.12], [-3.93, 3.93, 19.09], [-1.96, 5.89, 19.09], [-2.05, 5.83, 21.01], [-3.92, 5.94, 20.96], [-1.93, 3.96, 21.0], [-3.93, 3.8, 23.03], [-2.09, 5.84, 22.99], [-2.12, 5.89, 24.82], [-3.96, 6.07, 25.01], [-2.09, 4.08, 25.2], [-3.49, 7.91, 7.35], [-2.1, 9.82, 7.34], [-1.84, 9.85, 9.21], [-3.97, 9.79, 9.26], [-2.09, 7.85, 9.22], [-3.72, 7.89, 11.26], [-2.05, 9.81, 11.23], [-1.96, 9.82, 13.19], [-3.93, 9.82, 13.19], [-1.96, 7.86, 13.19], [-3.93, 7.86, 15.16], [-1.96, 9.82, 15.16], [-1.96, 9.82, 17.12], [-3.93, 9.82, 17.12], [-1.96, 7.86, 17.12], [-3.93, 7.86, 19.09], [-1.96, 9.82, 19.09], [-2.03, 9.77, 21.01], [-3.89, 9.87, 21.03], [-1.9, 7.89, 21.06], [-4.11, 7.86, 23.2], [-1.84, 9.87, 23.02], [-1.88, 9.69, 24.87], [-3.72, 9.86, 25.17], [-1.84, 7.88, 24.76], [-7.42, 3.98, 7.35], [-6.03, 5.89, 7.34], [-5.77, 5.92, 9.21], [-0.04, 1.93, 9.26], [-6.02, 3.92, 9.22], [-7.65, 3.96, 11.26], [-5.98, 5.88, 11.23], [-5.89, 5.89, 13.19], [0.0, 1.96, 13.19], [-5.89, 3.93, 13.19], [0.0, 0.0, 15.16], [-5.89, 5.89, 15.16], [-5.89, 5.89, 17.12], [0.0, 1.96, 17.12], [-5.89, 3.93, 17.12], [0.0, 0.0, 19.09], [-5.89, 5.89, 19.09], [-5.92, 5.83, 21.05], [0.02, 2.03, 21.09], [-5.86, 3.97, 21.07], [-3.97, 11.61, 23.22], [-5.8, 6.09, 23.02], [-5.91, 5.76, 24.92], [0.06, 2.01, 24.79], [-5.82, 3.99, 24.76], [0.44, 3.98, 7.35], [1.83, 5.89, 7.34], [2.09, 5.92, 9.21], [-0.04, 5.86, 9.26], [1.84, 3.92, 9.22], [0.21, 3.96, 11.26], [1.88, 5.88, 11.23], [1.96, 5.89, 13.19], [0.0, 5.89, 13.19], [1.96, 3.93, 13.19], [0.0, 3.93, 15.16], [1.96, 5.89, 15.16], [1.96, 5.89, 17.12], [0.0, 5.89, 17.12], [1.96, 3.93, 17.12], [0.0, 3.93, 19.09], [1.96, 5.89, 19.09], [1.92, 5.82, 21.05], [0.02, 5.95, 21.09], [-5.87, 7.9, 21.0], [-0.09, 3.73, 23.05], [2.08, 5.91, 23.04], [1.63, 5.88, 24.95], [-0.1, 5.87, 24.71], [-5.8, 8.0, 25.19], [0.44, 7.91, 7.35], [-2.1, 1.96, 7.34], [-1.84, 1.99, 9.21], [-0.04, 9.79, 9.26], [1.84, 7.85, 9.22], [0.21, 7.89, 11.26], [-2.05, 1.95, 11.23], [-1.96, 1.96, 13.19], [0.0, 9.82, 13.19], [1.96, 7.86, 13.19], [0.0, 7.86, 15.16], [-1.96, 1.96, 15.16], [-1.96, 1.96, 17.12], [0.0, 9.82, 17.12], [1.96, 7.86, 17.12], [0.0, 7.86, 19.09], [-1.96, 1.96, 19.09], [-2.0, 1.89, 21.03], [-3.9, 2.02, 21.02], [2.0, 7.9, 21.05], [-0.1, 7.76, 22.91], [-2.01, 2.1, 23.08], [-1.9, 1.8, 25.0], [-3.87, 2.06, 25.29], [2.0, 7.87, 24.95], [-6.87, 5.16, 48.74], [-5.76, 7.39, 48.65], [-4.06, 10.78, 48.65], [-1.97, 10.06, 47.08], [1.96, 8.1, 47.08], [0.98, 6.13, 45.58], [-2.94, 8.09, 45.58], [-6.87, 5.15, 44.1], [-4.91, 9.08, 44.1], [-5.89, 7.12, 42.62], [-3.92, 11.05, 42.62], [0.0, 4.17, 41.14], [1.97, 8.1, 41.14], [0.99, 6.13, 39.65], [-2.94, 8.1, 39.65], [-6.87, 5.15, 38.17], [-4.91, 9.08, 38.17], [-5.89, 7.12, 36.68], [-3.92, 11.05, 36.68], [0.0, 4.17, 35.2], [-3.92, 6.13, 35.2], [0.99, 6.13, 33.72], [-2.94, 8.1, 33.72], [-6.87, 5.15, 32.23], [-4.91, 9.08, 32.23], [-5.95, 7.15, 30.75], [-3.95, 11.05, 30.75], [-1.99, 10.09, 29.25], [1.95, 8.09, 29.23], [1.18, 6.1, 27.64], [-2.35, 7.74, 27.9], [-4.48, 8.72, 27.01], [-0.98, 7.12, 48.74], [0.14, 9.35, 48.65], [-2.1, 4.89, 48.65], [-0.0, 4.17, 47.08], [-3.93, 6.13, 47.08], [-4.91, 4.17, 45.58], [-0.98, 2.2, 45.58], [-0.98, 7.12, 44.1], [-2.94, 3.19, 44.1], [0.0, 9.08, 42.62], [-1.96, 5.15, 42.62], [-1.96, 10.06, 41.14], [-3.92, 6.13, 41.14], [-4.91, 4.17, 39.65], [-0.98, 2.2, 39.65], [-0.98, 7.12, 38.17], [-2.94, 3.19, 38.17], [0.0, 9.08, 36.68], [-1.96, 5.15, 36.68], [-1.96, 10.06, 35.2], [1.97, 8.1, 35.2], [-4.91, 4.17, 33.72], [-0.98, 2.2, 33.72], [-0.98, 7.12, 32.23], [-2.94, 3.19, 32.23], [-0.0, 9.1, 30.74], [-1.88, 5.1, 30.74], [0.02, 4.15, 29.07], [-3.91, 6.15, 29.42], [-5.42, 4.58, 27.83], [-1.14, 2.16, 27.64], [-3.31, 3.45, 27.01]], "largest_force_eV_per_A": 0.059}, "notes_on_the_results": {"warnings": ["InAs's bare levels, and so the dipole, are those of its partly filled plane, and may be far from a real surface's. So may the line-up, where the crystals hardly bond.", "r²SCAN all but closes InAs's gap, so its edges are less sure.", "Alone, the slab of InAs has rearranged, moving an atom of In by 1.2 Å. Its bare levels are that slab's, and the work is measured against it."]}, "run_times": ["structure search with the learned potential PET-MAD and D3 (189 atoms): 792 s on 16 vCPUs (AMD EPYC).", "r²SCAN+rVV10 potentials and edges of a bulk crystal in our DFT code, 2 runs (2 to 5 atoms): 4 to 7 s each on 16 vCPUs (AMD EPYC).", "HSE06 band edges of a bulk crystal in our DFT code, 2 runs (2 to 5 atoms): 5 to 6 s each on 16 vCPUs (AMD EPYC).", "r²SCAN+rVV10 relaxation of a slab in our DFT code, 7 runs (64 to 189 atoms): 98 to 909 s each on 16 vCPUs (AMD EPYC, Intel Xeon).", "r²SCAN+rVV10 single point of a slab in our DFT code, 3 runs (189 atoms): 359 to 426 s each on 60 vCPUs (AMD EPYC).", "r²SCAN+rVV10 single point of a slab in our DFT code, 4 runs (64 to 125 atoms): 102 to 192 s each on 16 vCPUs (AMD EPYC, Intel Xeon)."]}